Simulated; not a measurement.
{"formula": "Ga4Sb2O9", "space_group": "Pbam", "property": "effective masses", "method": {"name": "r²SCAN without spin–orbit coupling or phonons, as the bare bands' conductivity masses, averaged over each edge's carriers at 300 K", "program": "The DFT code and BoltzTraP2 26.3.1", "known_error": "We have no test on bands as narrow as its holes', whose masses depend strongly on the functional, and whose real carriers often hop as small polarons, while in our tests the electrons' masses of 12 semiconductors were 8% off HSE06's."}, "notes": ["A carrier's mass is the harmonic mean over directions.", "The distance to the next band is the least at one k-point, among the states within 0.1 eV of the edge.", "Coordinates of k are in the reciprocal axes of the conventional cell.", "The remaining notes are on the crystal's structure and ground state.", "The gap in r²SCAN is typically 20 to 30% too narrow, by our tests."], "structure": {"cell": {"a": 8.041, "b": 8.121, "c": 5.875}, "sites": [["Ga", "4e", 0, 0, 0.2418], ["Ga", "4g", 0.1523, 0.3391, 0], ["Sb", "4h", 0.1855, 0.6727, 0.5], ["O", "2c", 0, 0.5, 0], ["O", "4g", 0.1274, 0.9013, 0], ["O", "4h", 0.1431, 0.9221, 0.5], ["O", "8i", 0.1406, 0.2033, 0.2588]], "relaxed_in": "r²SCAN", "starting_structure": "a guess, made by putting other elements into another crystal's structure, and relaxing or resizing it with learned potentials"}, "values": {"electron_mass_mₑ": 0.69, "electron_masses_by_direction_mₑ": {"along a": 0.51, "along c": 0.6, "along b": 1.4}, "electron_density_of_states_mass_mₑ": 0.73, "effective_density_of_conduction_states_at_300_K_per_cm3": 1.6e+19, "conduction_bottom_at": "zone-boundary point k = (0, 0, 0.5)", "distance_to_the_next_conduction_band_eV": 0.81, "hole_mass_mₑ": 3.1, "hole_masses_by_direction_mₑ": {"along b": 1.8, "along a": 2.7, "along c": 17}, "hole_density_of_states_mass_mₑ": 6.1, "effective_density_of_valence_states_at_300_K_per_cm3": 3.7e+20, "valence_top_at": "near k = (0, 0.2, 0)", "distance_to_the_next_valence_band_eV": 0.0}, "ground_state": {"method": "r²SCAN", "program": "dft", "energy_above_hull_meV_per_atom": 0, "magnetic_order": "none"}, "run_times": {"this_property": ["r²SCAN single point with band energies, 6 runs (30 atoms, 24 k-points): from 16 s (bands at 36 k-points) to 45 s (bands at 320 k-points) on 16 vCPUs (AMD EPYC), summing to 3.2 min.", "r²SCAN single point with band energies (30 atoms, 24 k-points, bands at 1 k-point): 11 s on 4 vCPUs (AMD EPYC).", "BoltzTraP2, band interpolation and Boltzmann transport (30 atoms, 5 bands, 762 irreducible k-points): 20 s on 4 vCPUs (Intel Xeon).", "Together these used 53 vCPU-minutes."]}}